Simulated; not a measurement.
{"formula": "CrTi3Te8", "space_group": "R-3m", "property": "altermagnetism and spin splitting", "method": {"name": "r²SCAN+rVV10", "program": "dft", "known_error": "Its classing of a given order agreed with a second analysis for all 137 antiferromagnets in our tests, so it is as sure as the calculated order and structure."}, "notes": ["These values belong to the calculated collinear order, which may well not be the real one, and another order would have others.", "The values leave out spin–orbit coupling.", "The remaining notes are on the crystal's structure and ground state.", "r²SCAN+rVV10 can give a metal moments that are too large, or that the real one lacks, and can choose the wrong order."], "values": {"is_altermagnet": false, "largest_spin_moment_within_a_sphere_μB": 2.99}, "structure": {"cell": {"a": 7.509, "c": 20.596}, "sites": [["Cr", "3a", 0, 0, 0], ["Ti", "9e", 0.5, 0, 0], ["Te", "6c", 0, 0, 0.2501], ["Te", "18h", 0.1649, 0.8351, 0.0824]], "relaxed_in": "r²SCAN+rVV10", "starting_structure": "a guess, made by putting other elements into a known structure and scaling its cell"}, "ground_state": {"method": "r²SCAN+rVV10", "program": "dft", "energy_above_hull_meV_per_atom": 14, "magnetic_order": "antiferromagnetic"}, "notes_on_the_results": {"notes": ["In the calculated order, spins are opposed in 2/3 of the Cr–Cr pairs at 7.51 Å and in 2/3 at 8.12 Å. The real crystal's pattern can be another.", "It isn't an altermagnet, since a translation takes one spin's atoms to the other's, which makes the two spins' bands the same at every k-point. None of the orders that were searched is one.", "The remaining notes are on the crystal's structure and ground state.", "The crystal's relaxation began in space group C2/m with 12 atoms in the primitive cell, and ended within 0.03 Å of the higher symmetry of space group R-3m."]}}